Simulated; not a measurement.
{"material": "Pnma ZrPtGe(001) on I4/mmm Nd₂O₂Te(101)", "family": "metals on semiconductors and insulators", "design": {"substrate": "Nd2O2Te", "film": "ZrPtGe", "fit": 1}, "method": "One abrupt interface between two stoichiometric slabs in vacuum, at 0 K, with the film strained to the substrate. Indices are on the axes of each space group's standard setting. Each crystal was relaxed beforehand in r²SCAN+rVV10 in VASP. The learned potential PET-MAD ranked its faces and endings, and with D3 chose the arrangement, and but for magnetic metals and some other magnets set the film's thinning and inner displacements and each slab's far face, which DFT holds as they are. r²SCAN+rVV10 in our DFT code (PAW, 480 eV, dipole correction) relaxed up to 6 Å on each side of the interface, and the same atoms of each slab alone, for up to three pairs of endings. The values are those of the pair with the highest work of separation less the cost of its two cuts, which is the potential's less what the bare slabs gain in DFT. Band edges are those of the unstrained bulk crystals in HSE06, plus any spin–orbit shift from r²SCAN in VASP, lined up by the atoms' potentials in each slab's middle, and followed to the interface along any field there.", "check_against_measurements": {"summary": "The barriers were compared with published measurements on 249 pairs, whatever face was measured and with a pair's two barriers related by its measured gap, and were 0.45 eV off for electrons and 0.53 for holes (root mean square), with the largest misses on wide gaps. Their differences between two substrates under one metal beat predicting none, though for electrons only narrowly without the gaps of over 5 eV, but those between two metals on one substrate didn't: they were 0.44 eV off against 0.38, though 70% of those measured at 0.2 eV or more had the right sign. The works were compared with those of 62 pairs, mostly from liquid drops on ceramics or glass and then raised by 28% (the median by which the solid metals' calculated surface energies exceed their liquids' measured surface tensions), and were 0.76 J/m² too high on average, most of all on nitrides, SiC and diamond, and their differences were worse than predicting none (1.04 against 0.54 J/m²). The dipole is unchecked. Where two metals' barriers were calculated to differ by 0.65 eV or more, the measured difference was typically a third of that, so a ranking of metals is the calculation's, and may not hold in real contacts. The 25 electron barriers that were calculated at 0.6 eV or less, with 1.5 eV or more for holes, were 0.5 eV too low on average. About a fifth of the library was added after this comparison: most of its magnets, ordered alloys and semimetals, every crystal of over 24 atoms, and those with Pr, Nd or a noble gas. Eleven electron barriers with those metals, seven of them Cr's, were then 0.77 eV off, or 0.43 without Cr on BN, which was 2.2 eV too low. Three more were stopped unfinished.", "properties": {"electron barrier": {"bar": "missed, with an error in a change of substrate of 0.63 eV, against a bar of 0.40 and 1.31 for predicting no change", "least_change_taken_as_resolved": "0.65 eV"}, "hole barrier": {"bar": "missed, with an error in a change of substrate of 0.80 eV, against a bar of 0.40 and 1.71 for predicting no change", "least_change_taken_as_resolved": "0.8 eV"}}, "failed": {"a barrier's change between two metals on one substrate": "an error of 0.44 eV, against a bar of 0.40 and 0.38 for predicting no change", "work of separation": "an error in a change of 1.04 J/m², against a bar of 0.45 and 0.54 for predicting no change"}}, "known_limit": "Against measurements of liquid metals on crystals with a gap, this method's works of separation did worse than predicting no change. They are those of ideal, clean faces, and can be many times the measured ones, above all on diamond, SiC and nitrides.", "warnings": ["The 4f electrons of Nd are held in the core, as for a trivalent atom, by pslibrary's PAW files with an added f projector that was set by agreement with VASP.", "In real Nd₂O₂Te, 4f levels can lie inside this gap, which may then be narrower, and neither code has them.", "Nothing tests how far the two crystals would react in time, or whether this interface could be grown. Other faces, endings or oxygen contents can give very different values."], "substrate": {"formula": "Nd2O2Te", "space_group": "I4/mmm", "lattice_lengths_A": [4.046, 4.046, 12.863], "face": "(101)", "cells_in_the_ending": 1, "outer_planes_before_relaxing": "Nd, O at 0.3 Å, Te at 1.3 Å, O at 2.3 Å", "on_the_relaxed_bare_face": "each element's outermost atom lies at a depth of 0.0 Å for Nd, 0.0 Å for O and 1.1 Å for Te", "hse06_gap_eV": 2.17, "r2scan_rvv10_gap_without_spin_orbit_coupling_eV": 1.97, "spin_orbit_coupling_included": true, "bare_ionisation_energy_eV": 3.17, "bare_electron_affinity_eV": 1.0}, "film": {"formula": "ZrPtGe", "space_group": "Pnma", "lattice_lengths_A": [6.677, 3.977, 7.685], "face": "(001)", "cells_in_the_ending": 1, "outer_planes_before_relaxing": "Ge, Zr at 0.5 Å, Zr at 1.5 Å, Ge at 2.0 Å", "on_the_relaxed_bare_face": "each element's outermost atom lies at a depth of 0.0 Å for Ge, 0.6 Å for Zr and 2.5 Å for Pt", "note": "The lattice lengths are the unstrained crystal's, and the bare levels the strained film's.", "bare_work_function_eV": 4.03}, "fit": "2 cells of ZrPtGe(001) on 2 of Nd₂O₂Te(101), with [010] along [010], in 54.5 Å² and 86 atoms; the film is strained by +1.7% and +1.0% in the plane and −0.9% along its normal", "values": {"electron_barrier_eV": 1.17, "hole_barrier_eV": 1.0, "work_of_separation_J_per_m2": 1.52, "shortest_distance_across_A": 2.08, "interface_dipole_eV": 1.86}, "standard_errors": {}, "definitions": {"electron_barrier_eV": "The substrate's conduction edge less the Fermi level.", "hole_barrier_eV": "The Fermi level less the substrate's valence edge.", "work_of_separation_J_per_m2": "The energy to part the interface into two relaxed slabs, with the film still strained.", "shortest_distance_across_A": "The shortest distance between an atom of the substrate and one of the film.", "interface_dipole_eV": "How far joining raises the film's levels against the substrate's, from where a common vacuum level puts them."}, "search": ["the learned potential PET-MAD, with D3's dispersion, relaxed 48 placings of 3 pairs of endings, and has a work of separation of 1.50 J/m² for this one", "Nd₂O₂Te ends, before relaxing and in one cell of its face, in Nd, O at 0.3 Å, Te at 1.3 Å, O at 2.3 Å", "ZrPtGe ends, before relaxing and in one cell of its face, in Ge, Zr at 0.5 Å, Zr at 1.5 Å, Ge at 2.0 Å", "the potential has no spin, and was given La in place of Nd"], "other_endings": ["in the same DFT with ZrPtGe ending in Pt, Pt at 1.0 Å, Ge at 1.4 Å, Zr at 1.9 Å, which ranks 0.34 J/m² behind: electron barrier 1.71 eV, hole barrier 0.46 eV, dipole +2.00 eV and work of separation 1.18 J/m², with a bare work function of 4.71 eV for ZrPtGe and Pt–Te nearest across (its joined cell's furthest atom, of Ge, moved 0.47 Å)", "in the same DFT with ZrPtGe ending in Pt, Ge at 0.4 Å, Zr at 0.9 Å, Zr at 1.9 Å, which ranks 0.36 J/m² behind: electron barrier 1.02 eV, hole barrier 1.15 eV, dipole +2.50 eV and work of separation 1.14 J/m², with a bare work function of 4.52 eV for ZrPtGe and Pt–Te nearest across (its joined cell's furthest atom, of Te, moved 0.73 Å)"], "bonding": "shortest distance across 2.08 Å (Zr–O, the film's atom first); contacts within 1.17 times their covalent radii and 0.7 Å of both atoms' shortest: Zr–O 3.7 per nm² at 2.08 Å, Ge–Nd 7.3 per nm² at 3.26–3.43 Å, Zr–Nd 3.7 per nm² at 3.75 Å", "structure": {"cell_A": [[4.046, 0.0, 0.0], [0.0, 13.484, 0.0], [0.0, 0.0, 43.2]], "symbols": "Nd O Te O Nd Nd O Te O Nd Nd O Te O Nd Nd O Te O Nd Nd O Te O Nd Nd O Te O Nd Nd O Te O Nd Nd O Te O Nd Nd O Te O Nd Nd O Te O Nd Pt Pt Ge Zr Zr Ge Pt Pt Ge Zr Zr Ge Pt Pt Ge Zr Zr Ge Pt Pt Ge Zr Zr Ge Pt Pt Ge Zr Zr Ge Pt Pt Ge Zr Zr Ge", "substrate_atoms": 50, "positions_from_the_learned_potential_A": [[0.0, 0.42, 6.5], [2.02, 1.44, 6.64], [0.0, 4.73, 7.58], [0.0, 1.11, 8.62], [2.02, 2.29, 8.9], [2.02, 6.12, 10.27], [2.02, 0.57, 10.57], [0.0, 3.64, 11.59], [2.02, 6.71, 12.56], [2.02, 1.08, 12.91], [2.02, 4.99, 14.14], [0.0, 6.1, 14.49], [0.0, 2.43, 15.45], [2.02, 5.5, 16.42], [4.05, 6.61, 16.77], [2.02, 3.78, 18.0], [0.0, 4.89, 18.35], [0.0, 1.21, 19.31], [1.93, 4.25, 20.35], [3.95, 5.46, 20.65], [1.84, 2.63, 22.04], [3.84, 3.76, 22.44], [0.17, 0.07, 23.03], [1.51, 3.42, 24.78], [3.53, 4.68, 24.6], [2.02, 7.16, 6.5], [0.0, 8.18, 6.64], [2.02, 11.47, 7.58], [2.02, 7.85, 8.62], [0.0, 9.04, 8.9], [4.05, 12.86, 10.27], [0.0, 7.31, 10.57], [2.02, 10.38, 11.59], [0.0, 13.45, 12.56], [4.05, 7.82, 12.91], [0.0, 11.73, 14.14], [2.02, 12.84, 14.49], [2.02, 9.17, 15.45], [0.0, 12.24, 16.42], [2.02, 13.35, 16.77], [0.0, 10.52, 18.0], [2.02, 11.63, 18.35], [2.02, 7.96, 19.31], [0.1, 10.99, 20.35], [2.13, 12.21, 20.65], [0.18, 9.37, 22.04], [2.23, 10.51, 22.43], [1.86, 6.82, 23.03], [0.52, 10.15, 24.78], [2.54, 11.42, 24.61], [1.01, 9.95, 36.7], [3.03, 1.43, 35.92], [3.04, 11.11, 36.12], [1.01, 12.87, 35.36], [1.01, 9.33, 34.2], [3.04, 0.62, 33.64], [3.04, 11.49, 33.51], [1.02, 0.07, 32.34], [1.02, 11.0, 31.96], [3.05, 2.37, 31.47], [3.04, 12.4, 30.42], [1.03, 0.87, 30.0], [0.96, 10.23, 29.51], [3.06, 1.51, 28.67], [2.95, 10.83, 27.94], [1.02, 12.8, 27.75], [0.8, 9.26, 26.59], [3.17, 0.64, 26.26], [1.01, 3.21, 36.7], [3.03, 8.17, 35.92], [3.04, 4.37, 36.12], [1.01, 6.12, 35.36], [1.01, 2.59, 34.2], [3.04, 7.36, 33.64], [3.04, 4.74, 33.51], [1.02, 6.81, 32.34], [1.02, 4.26, 31.96], [3.02, 9.11, 31.47], [3.04, 5.65, 30.42], [1.0, 7.61, 30.0], [1.07, 3.48, 29.51], [3.02, 8.25, 28.67], [3.12, 4.09, 27.94], [1.0, 6.06, 27.75], [1.22, 2.52, 26.59], [2.89, 7.38, 26.26]], "relaxed_positions_A": [[0.0, 0.42, 6.5], [2.02, 1.44, 6.64], [0.0, 4.73, 7.58], [0.0, 1.11, 8.62], [2.02, 2.29, 8.9], [2.02, 6.12, 10.27], [2.02, 0.57, 10.57], [0.0, 3.64, 11.59], [2.02, 6.71, 12.56], [2.02, 1.08, 12.91], [2.02, 4.99, 14.14], [0.0, 6.1, 14.49], [0.0, 2.43, 15.45], [2.02, 5.5, 16.42], [4.05, 6.61, 16.77], [2.02, 3.78, 18.0], [0.0, 4.89, 18.35], [0.0, 1.21, 19.31], [1.9, 4.21, 20.32], [3.92, 5.4, 20.62], [1.8, 2.66, 22.01], [3.81, 3.74, 22.38], [0.22, 0.03, 22.95], [1.52, 3.5, 24.69], [3.55, 4.69, 24.5], [2.02, 7.16, 6.5], [0.0, 8.18, 6.64], [2.02, 11.47, 7.58], [2.02, 7.85, 8.62], [0.0, 9.04, 8.9], [4.05, 12.86, 10.27], [0.0, 7.31, 10.57], [2.02, 10.38, 11.59], [0.0, 13.45, 12.56], [4.05, 7.82, 12.91], [0.0, 11.73, 14.14], [2.02, 12.84, 14.49], [2.02, 9.17, 15.45], [0.0, 12.24, 16.42], [2.02, 13.35, 16.77], [0.0, 10.52, 18.0], [2.02, 11.63, 18.35], [2.02, 7.96, 19.31], [0.12, 10.96, 20.32], [2.15, 12.15, 20.62], [0.23, 9.4, 22.01], [2.26, 10.48, 22.38], [1.8, 6.77, 22.95], [0.5, 10.24, 24.69], [2.52, 11.44, 24.5], [1.01, 9.98, 36.62], [3.02, 1.46, 35.85], [3.03, 11.14, 36.04], [1.01, 12.9, 35.28], [1.01, 9.36, 34.13], [3.04, 0.65, 33.56], [3.04, 11.52, 33.43], [1.02, 0.1, 32.26], [1.01, 11.03, 31.88], [3.05, 2.37, 31.37], [3.04, 12.39, 30.31], [1.03, 0.88, 29.91], [0.95, 10.28, 29.44], [3.07, 1.54, 28.59], [2.94, 10.84, 27.86], [1.05, 12.85, 27.65], [0.8, 9.26, 26.5], [3.19, 0.67, 26.18], [1.01, 3.24, 36.62], [3.02, 8.2, 35.85], [3.03, 4.4, 36.04], [1.01, 6.15, 35.28], [1.01, 2.62, 34.13], [3.04, 7.39, 33.56], [3.04, 4.77, 33.43], [1.02, 6.84, 32.26], [1.01, 4.29, 31.88], [3.02, 9.12, 31.37], [3.04, 5.65, 30.31], [0.99, 7.62, 29.91], [1.07, 3.53, 29.44], [3.0, 8.28, 28.59], [3.13, 4.1, 27.86], [0.97, 6.11, 27.65], [1.23, 2.52, 26.5], [2.88, 7.41, 26.18]], "largest_force_eV_per_A": 0.049}, "run_times": ["structure search with the learned potential PET-MAD and D3 (86 atoms): 147 s on 16 vCPUs (AMD EPYC).", "r²SCAN+rVV10 potentials and edges of a bulk crystal in our DFT code (5 atoms): 9 s on 16 vCPUs (Intel Xeon).", "HSE06 band edges of a bulk crystal in our DFT code (5 atoms): 28 s on 16 vCPUs (AMD EPYC).", "r²SCAN+rVV10 relaxation of a slab in our DFT code, 7 runs (36 to 86 atoms): 30 to 501 s each on 16 vCPUs (AMD EPYC, Intel Xeon).", "r²SCAN+rVV10 single point of a slab in our DFT code, 7 runs (36 to 86 atoms): 51 to 644 s each on 16 vCPUs (AMD EPYC, Intel Xeon)."]}